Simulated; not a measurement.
{"property": "cleavage with guests", "host": "TaN", "host_structure": "WC-type", "plane": "(1 0 -1 0)", "guest": "Si on N sites", "coverage": "2.95 per nm², which is 1 in 4 of the plane's own cells", "series": ["The cleavage of WC-type TaN on (1 0 -1 0), with guests on N sites, 1 in 4 cells", "The cleavage of WC-type TaN on (1 0 -1 0), with Si on N sites"], "definition": "The guests lie in an ordered sheet at the cut. The work of separation is the energy to part the crystal at a cut, per unit area, and so is the sum of the two new faces' energies. The rigid one moves the two sides apart with no atom relaxed, and the traction is its slope with the opening. The relaxed work's change for each guest is the guest's energy on the new face less that in the crystal, which is the segregation energy in Rice and Wang's theory of embrittlement. A negative one weakens the crystal. The number of guests is fixed, as in a fast fracture, and every cell is neutral. The relaxed work takes them from their lowest form in the crystal to their lowest on a face, and the rigid one parts the crystal as it has relaxed around them. The rigid values are those of one cut. The cut one layer further along, or one that leaves the guests on the other half, can be weaker. Other defects of the same atoms in the crystal, such as an interstitial guest beside a vacancy, weren't searched, and may be lower. The z axis is the plane's normal, so a slab's upper face is (1 0 -1 0).", "method": "r²SCAN in VASP 6.6.1 (a patched build), on 40 sites that are 12.7 Å thick, in a cell of 5.87 × 6.47 Å at 63°, with about 12.5 Å of vacuum once they're apart. The learned potential PET-MAD ranked the plane's cuts, of which r²SCAN's lowest was taken, and searched the clean faces for a reconstruction in this cell. It then relaxed the guest from the faces' outermost N sites, and from each sort of N site in the crystal, in 34 relaxations. r²SCAN relaxed the lowest forms, and every value and structure here is DFT's. In the crystal the plane's lattice and the cell's lean were held, and its height relaxed on the coarser mesh, so the traction at no opening isn't quite zero. The guest was given no moment of its own in its relaxations. In the guest's relaxations, the host's own atoms were given moments only on a face whose clean form has some. Proposed forms in which a layer peels off were left out, since in a metastable crystal they begin another phase. So were clean faces on which the search's heat or hard shakes had put an atom on another element's site, or sunk one metal below another, which takes diffusion. The slab's middle, with 8 of its atoms, was held as in the crystal. The rest was relaxed on 16 k-points, and the energy is on 48 k-points, with Methfessel–Paxton smearing of 0.2 eV and, where its faces differ, a dipole correction. A relaxation had that only if the slab has a gap and its two vacuum levels differ by over 1 eV. The closed cell has the same points in the plane, and its cut was opened by lengthening its third vector, with fewer points along that as it opens, which can move the curve's tail by up to 3% of the work. All values are from plane waves to 600 eV and the PAW datasets Ta_sv_GW, N_GW_new and Si. Stresses were corrected for the basis's Pulay stress. Moments, parallel on each face, were tried on any d elements among the atoms that lose bonds, and then also on any C or N that loses about three or more. A magnetic state is given if it's over 4 meV lower, so where moments are just setting in, a traction can be too high by a few per cent of the peak. PBEsol, RPBE and r²SCAN+rVV10 repeated the key energies, and the traction at r²SCAN's peak, as single points on its structures, strained to their own lattices, but for r²SCAN+rVV10, which is on r²SCAN's. The other functionals had the starting moments of r²SCAN's magnetic states, and tried no others. Bader's charges are from critic2. Neighbours are listed out to 2.72 Å, or to 1.22 times the nearest one's distance if that is more, and gaps are those on the k-mesh. There is no spin–orbit coupling, zero-point motion or temperature.", "known_errors": "Values of this sort haven't been checked against measurements. In a few tests, a finer k-mesh, a thicker slab or single points in a second code, our DFT code, moved a guest's change in the relaxed work by about 0.01 eV, or under 1% of its cell's work. A harder search of 9 random cases moved none by over 0.01 eV. Those forms are included, but a face, or a guest on a site, may have a lower one too. The changes in the rigid work and the traction depend far more on the guest's form, and on how it lies to the cut: with N in AlN, two equally low forms give the first as 0.0 and −1.0 eV. ", "doubts": ["Some of these results are doubtful; see the notes after them."], "change_in_the_relaxed_work_eV_per_guest": {"r2SCAN": -3.23, "PBEsol": -3.12, "RPBE": -2.78, "r2SCAN+rVV10": -3.31}, "agreement_on_that_change": "The methods agree on the sign. They span 0.53 eV, or 17% of their mean size.", "change_in_the_relaxed_work_percent": {"r2SCAN": -36.7, "PBEsol": -35.4, "RPBE": -44.2, "r2SCAN+rVV10": -31.7}, "change_in_the_rigid_work_eV_per_guest": {"r2SCAN": null, "PBEsol": -1.41, "RPBE": -1.38, "r2SCAN+rVV10": null}, "change_in_the_peak_traction_percent": {"r2SCAN": -13.8, "PBEsol": -12.6, "RPBE": -13.9, "r2SCAN+rVV10": -13.4}, "agreement_on_the_traction's_change": "The methods agree on the sign. They span 1.3 percentage points, or 10% of their mean size.", "relaxed_work_of_separation_J_per_m2": {"with_guests": {"r2SCAN": 2.64, "PBEsol": 2.71, "RPBE": 1.627, "r2SCAN+rVV10": 3.37}, "clean": {"r2SCAN": 4.17, "PBEsol": 4.2, "RPBE": 2.92, "r2SCAN+rVV10": 4.94}}, "peak_traction_GPa": {"with_guests": {"r2SCAN": 54.2, "PBEsol": 55.0, "RPBE": 47.6, "r2SCAN+rVV10": 56.3}, "clean": {"r2SCAN": 62.9, "PBEsol": 63.0, "RPBE": 55.3, "r2SCAN+rVV10": 65.0}}, "cut": {"bonds_broken_in_the_cell": "8 Ta–N of 2.23 Å", "outermost_atoms": "4 N on the upper face and 4 Ta on the lower", "gap_between_its_atomic_planes_ang": 1.7}, "perfect_crystal_r2SCAN": {"space_group": "P-6m2 (187)", "conventional_cell_to_which_the_indices_refer": {"a_ang": 2.936, "c_ang": 2.885, "gamma": 120.0}, "atoms": [{"element": "Ta", "neighbours_ang": "6 N at 2.226", "bader_charge_e": 1.64}, {"element": "N", "neighbours_ang": "6 Ta at 2.226", "bader_charge_e": -1.64}]}, "guest_in_the_crystal_r2SCAN": {"distance_from_the_cut's_middle_ang": 1.83, "neighbours_ang": "6 Ta at 2.344", "bader_charge_e": -0.6, "expansion_along_the_normal_ang": 0.2, "starts_on_the_coarser_mesh": [{"start": "one of the search's", "ended": "as the one given"}], "structure": {"cell_ang": [[0.0, -5.872, 0.0], [5.769, -2.936, 0.0], [0.0, -1.468, 12.91]], "atoms_ang": ["Ta 0.042 -1.531 0.796", "Ta -0.015 -2.936 3.446", "N -1.442 -1.474 4.370", "Ta -0.002 -4.398 6.057", "N -1.442 -2.935 6.907", "Ta 0.000 -5.874 8.600", "N -1.442 -4.404 9.444", "Ta -0.004 -7.340 11.160", "N -1.442 -5.852 11.993", "Ta 2.843 -1.404 0.796", "N 1.466 0.000 1.750", "Ta 2.832 -2.936 3.573", "N 1.442 -1.468 4.354", "Ta 2.886 -4.410 6.057", "N 1.442 -2.936 6.905", "Ta 2.884 -5.870 8.602", "N 1.444 -4.404 9.449", "Ta 2.886 -7.339 11.134", "N 1.442 -5.872 11.978", "Ta 5.811 -1.404 0.796", "N 4.327 0.000 1.683", "Ta 5.821 -2.936 3.573", "N 4.327 -1.462 4.370", "Ta 5.767 -4.410 6.057", "N 4.327 -2.936 6.909", "Ta 5.770 -5.870 8.602", "N 4.327 -4.403 9.454", "Ta 5.768 -7.339 11.134", "N 4.327 -5.891 11.993", "Ta 8.612 -1.531 0.796", "N 7.188 0.000 1.750", "Ta 8.668 -2.936 3.446", "N 7.211 -1.468 4.354", "Ta 8.656 -4.398 6.057", "N 7.212 -2.936 6.905", "Ta 8.653 -5.874 8.600", "N 7.209 -4.404 9.449", "Ta 8.658 -7.340 11.160", "N 7.211 -5.872 11.978", "Si -1.442 0.001 1.767"]}}, "guest_on_a_face_r2SCAN": {"face": "lower", "height_over_the_host's_outermost_atom_ang": 1.29, "neighbours_ang": "4 Ta at 2.615, 2 N at 3.190", "bader_charge_e": -0.84, "work_function_eV": {"upper_face": 5.44, "lower_face": 4.77}, "starts_on_the_coarser_mesh": [{"start": "one of the search's", "ended": "as the one given"}, {"start": "one of the search's", "energy_eV": 0.67, "face": "upper", "height_over_the_host's_outermost_atom_ang": 1.05, "neighbours_ang": "4 Ta at 2.658, 2 N at 3.097, 2 N at 3.140"}], "structure": {"cell_ang": [[0.0, -5.872, 0.0], [5.769, -2.936, 0.0], [0.0, 0.0, 23.5]], "atoms_ang": ["Ta 1.453 -1.483 6.419", "Ta 0.000 -2.936 8.735", "N -1.437 -1.472 9.651", "Ta 0.000 -4.404 11.335", "N -1.443 -2.936 12.183", "Ta 0.000 -5.872 13.890", "N -1.443 -4.404 14.728", "Ta 0.000 -7.339 16.488", "N -1.443 -5.872 17.087", "Ta 4.315 -1.453 6.419", "N 2.918 0.000 6.117", "Ta 2.888 -2.936 8.766", "N 1.437 -1.472 9.651", "Ta 2.884 -4.404 11.335", "N 1.442 -2.936 12.183", "Ta 2.884 -5.872 13.889", "N 1.442 -4.404 14.728", "Ta 2.884 -7.340 16.489", "N 1.442 -5.872 17.087", "Ta 7.222 -1.453 6.419", "N 5.769 0.000 6.231", "Ta 5.769 -2.936 8.777", "N 4.332 -1.464 9.651", "Ta 5.769 -4.404 11.335", "N 4.327 -2.936 12.183", "Ta 5.769 -5.872 13.887", "N 4.327 -4.404 14.728", "Ta 5.769 -7.341 16.488", "N 4.327 -5.872 17.085", "Ta 10.084 -1.483 6.419", "N 8.620 0.000 6.117", "Ta 8.650 -2.936 8.766", "N 7.206 -1.464 9.651", "Ta 8.653 -4.404 11.335", "N 7.211 -2.936 12.183", "Ta 8.654 -5.872 13.889", "N 7.211 -4.404 14.728", "Ta 8.653 -7.340 16.489", "N 7.211 -5.872 17.085", "Si 0.000 0.000 4.829"]}}, "clean_slab_r2SCAN": {"work_function_eV": {"upper_face": 5.45, "lower_face": 3.86}, "largest_move_from_the_crystal's_sites_ang": 1.84}, "rigid_opening_with_guests_r2SCAN": {"columns": ["opening_ang", "energy_J_per_m2", "traction_GPa", "largest_moment_muB"], "rows": ["0 | 0.0 | -0.06 | –", "0.25 | 0.642 | 43.7 | –", "0.45 | 1.64 | 53.7 | –", "0.52 | 2.018 | 54.2 | –", "0.65 | 2.715 | 52.7 | –", "0.9 | 3.932 | 43.4 | –", "1.4 | 5.374 | 16.4 | –", "2.2 | 5.954 | 2.79 | 0.13", "apart | 6.199 | – | 0.1"]}, "rigid_opening_clean_r2SCAN": {"columns": ["opening_ang", "energy_J_per_m2", "traction_GPa", "largest_moment_muB"], "rows": ["0 | 0.0 | 0.01 | –", "0.25 | 0.727 | 50.0 | –", "0.45 | 1.879 | 62.3 | –", "0.51 | 2.256 | 62.9 | –", "0.65 | 3.128 | 60.9 | –", "0.9 | 4.535 | 50.7 | –", "1.4 | 6.119 | 12.6 | 0.72", "2.2 | 6.695 | 3.99 | 0.78", "apart | 6.938 | – | 0.2"]}, "notes_on_the_results": {"doubts": ["From either of two starts, a single point for PBEsol's value kept under half the moments of the state that it repeats, so it may be another magnetic state's.", "From either of two starts, a single point for RPBE's value kept under half the moments of the state that it repeats, so it may be another magnetic state's.", "r²SCAN gave the host's atoms at the faces moments of up to 0.2 μB, though the crystal isn't a magnet. It tends to overstate metals' magnetism.", "Even in the plane's own cell, the clean faces are a reconstruction that the search found, and which may need heat to form. Relaxed as they were cut, their work without spin is 1.98 J/m², or 48%, higher.", "The guest's site in the crystal loses no whole bond at this cut, so the guest changes the rigid work and the traction only indirectly.", "In r²SCAN, with or without rVV10, the rigid cut's Ta face has several magnetic orders, and the cuts with and without the guest needn't be in the same one, so those two changes in the rigid work aren't given."]}, "run_times": ["r²SCAN relaxation of the crystal, in VASP (2 atoms): 229 s on 16 vCPUs (AMD EPYC).", "a search of cuts and their faces on the learned potential PET-MAD (10 atoms): 109 s on 16 vCPUs (AMD EPYC).", "r²SCAN relaxation of a slab, in VASP, 2 runs (10 atoms): 263 to 290 s each on 16 vCPUs (AMD EPYC).", "r²SCAN trial of moments, in VASP (10 atoms): 219 s on 16 vCPUs (AMD EPYC).", "r²SCAN relaxation of a slab, from a shake, in VASP (10 atoms): 478 s on 16 vCPUs (AMD EPYC).", "a search of faces in a wider cell on the learned potential PET-MAD (40 atoms): 562 s on 16 vCPUs (AMD EPYC).", "r²SCAN relaxation of a slab, in VASP, 3 runs (40 atoms): 622 to 1,379 s each on 32 vCPUs (AMD EPYC, Intel Xeon).", "r²SCAN trial of moments, in VASP (40 atoms): 1,871 s on 32 vCPUs (Intel Xeon).", "r²SCAN relaxation of a slab, from a shake, in VASP (40 atoms): 2,639 s on 32 vCPUs (AMD EPYC).", "a search of a guest's sites on the learned potential PET-MAD (40 atoms): 116 s on 16 vCPUs (AMD EPYC).", "r²SCAN single point of the closed cell, in VASP, 3 runs (40 atoms): 424 to 1,161 s each on 32 vCPUs (AMD EPYC).", "r²SCAN single point of a slab, in VASP, 4 runs (40 atoms): 1,896 to 6,333 s each on 32 vCPUs (AMD EPYC).", "r²SCAN single point of a partly opened cut, in VASP, 14 runs (40 atoms): 791 to 11,740 s each on 32 vCPUs (AMD EPYC, Intel Xeon).", "PBEsol relaxation of the crystal, in VASP (2 atoms): 56 s on 16 vCPUs (AMD EPYC).", "PBEsol single point of the closed cell, in VASP, 2 runs (40 atoms): 678 to 699 s each on 32 vCPUs (AMD EPYC).", "PBEsol single point of a slab, in VASP, 6 runs (40 atoms): 795 to 3,170 s each on 32 vCPUs (AMD EPYC).", "PBEsol single point of a partly opened cut, in VASP, 2 runs (40 atoms): 554 to 984 s each on 32 vCPUs (AMD EPYC, Intel Xeon).", "RPBE relaxation of the crystal, in VASP (2 atoms): 53 s on 16 vCPUs (AMD EPYC).", "RPBE single point of the closed cell, in VASP, 2 runs (40 atoms): 761 to 796 s each on 32 vCPUs (AMD EPYC, Intel Xeon).", "RPBE single point of a slab, in VASP, 6 runs (40 atoms): 1,080 to 4,256 s each on 32 vCPUs (AMD EPYC, Intel Xeon).", "RPBE single point of a partly opened cut, in VASP, 2 runs (40 atoms): 794 to 906 s each on 32 vCPUs (AMD EPYC, Intel Xeon).", "r²SCAN+rVV10 single point of the closed cell, in VASP, 2 runs (40 atoms): 1,124 to 1,363 s each on 32 vCPUs (AMD EPYC).", "r²SCAN+rVV10 single point of a slab, in VASP, 5 runs (40 atoms): 1,563 to 4,630 s each on 32 vCPUs (AMD EPYC, Intel Xeon).", "r²SCAN+rVV10 single point of a partly opened cut, in VASP, 2 runs (40 atoms): 1,014 to 1,156 s each on 32 vCPUs (Intel Xeon).", "r²SCAN relaxation of the crystal with its guest, in VASP, 2 runs (40 atoms): 1,168 to 1,234 s each on 32 vCPUs (AMD EPYC)."]}